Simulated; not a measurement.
{"material": "Pnma GeS(100) on C2/m MgV₂O₆(10-1)", "family": "junctions of semiconductors and insulators", "design": {"substrate": "MgV2O6", "film": "GeS", "fit": 1}, "method": "One abrupt interface between two stoichiometric slabs in vacuum, at 0 K, with the film strained to the substrate. Indices are on the axes of each space group's standard setting. Each crystal was relaxed beforehand in r²SCAN+rVV10 in VASP. The learned potential PET-MAD ranked its faces and endings, and with D3 chose the arrangement, and but for magnetic metals and some other magnets set the film's thinning and inner displacements and each slab's far face, which DFT holds as they are. r²SCAN+rVV10 in our DFT code (PAW, 480 eV, dipole correction) relaxed up to 6 Å on each side of the interface, and the same atoms of each slab alone, for up to three pairs of endings. The values are those of the pair with the highest work of separation less the cost of its two cuts, which is the potential's less what the bare slabs gain in DFT. Band edges are those of the unstrained bulk crystals in HSE06, plus any spin–orbit shift from r²SCAN in VASP, lined up by the atoms' potentials in each slab's middle, and followed to the interface along any field there.", "check_against_measurements": {"summary": "The valence offsets were compared with published measurements on 103 pairs, whatever face was measured, and the conduction offsets on 40, many of them derived from measured gaps. They were 0.91 and 0.93 eV off (root mean square). Half of the valence offsets were within 0.38 eV, but 19 missed by over 1 eV, and the worst by 3.9 eV. Sorted afterwards, those with a face that is said to be made neutral by a partly filled plane, or with a warning of a field, did no better than predicting no change, and those with a gap of over 6 eV were about 1.2 eV off. The work and the dipole are unchecked. About a fifth of the library was added after this comparison: most of its magnets, ordered alloys and semimetals, every crystal of over 24 atoms, and those with Pr, Nd or a noble gas.", "properties": {"valence offset": {"bar": "missed, with a mean error in a change of 0.92 eV, against a bar of 0.35 and 1.76 for predicting no change", "least_change_taken_as_resolved": "0.95 eV"}, "conduction offset": {"bar": "missed, with a mean error in a change of 0.70 eV, against a bar of 0.35 and 1.42 for predicting no change", "least_change_taken_as_resolved": "0.95 eV"}}}, "known_limit": "Our DFT code often warns that a k-mesh, which is shifted off Γ, lacks the crystal's symmetry. For 107 bulk crystals with that warning, the HSE06 gaps were within 0.1 eV of VASP's. Its effect on the slabs is untested.", "warnings": ["Nothing tests how far the two crystals would react in time, or whether this interface could be grown. Other faces, endings or oxygen contents can give very different values."], "substrate": {"formula": "MgV2O6", "space_group": "C2/m", "lattice_lengths_A": [9.242, 3.469, 6.634], "face": "(10-1)", "cells_in_the_ending": 1, "outer_planes_before_relaxing": "O, O at 0.4 Å, MgVO at 1.0 Å, VO at 1.4 Å", "on_the_relaxed_bare_face": "each element's outermost atom lies at a depth of 0.0 Å for O, 0.7 Å for V and 1.1 Å for Mg", "hse06_gap_eV": 3.98, "r2scan_rvv10_gap_without_spin_orbit_coupling_eV": 2.85, "spin_orbit_coupling_included": false, "bare_ionisation_energy_eV": 8.59, "bare_electron_affinity_eV": 4.61}, "film": {"formula": "GeS", "space_group": "Pnma", "lattice_lengths_A": [10.519, 3.602, 4.409], "face": "(100)", "cells_in_the_ending": 1, "outer_planes_before_relaxing": "GeS, GeS at 2.5 Å", "on_the_relaxed_bare_face": "each element's outermost atom lies at a depth of 0.0 Å for Ge and 0.3 Å for S", "note": "The lattice lengths are the unstrained crystal's, and the bare levels the strained film's.", "hse06_gap_eV": 1.69, "r2scan_rvv10_gap_without_spin_orbit_coupling_eV": 1.3, "spin_orbit_coupling_included": true, "bare_ionisation_energy_eV": 5.15, "bare_electron_affinity_eV": 3.46}, "fit": "2 cells of GeS(100) on 1 of MgV₂O₆(10-1), with [010] along [010], in 31.1 Å² and 94 atoms; the film is strained by +1.6% and −3.7% in the plane and +0.9% along its normal", "values": {"valence_offset_eV": 3.1, "conduction_offset_eV": 0.8, "work_of_separation_J_per_m2": 0.45, "shortest_distance_across_A": 2.76, "interface_dipole_eV": -0.35, "alignment": "staggered (type II), with the lower conduction edge in MgV₂O₆ and the higher valence edge in GeS"}, "standard_errors": {}, "definitions": {"valence_offset_eV": "The film's valence edge less the substrate's.", "conduction_offset_eV": "The film's conduction edge less the substrate's.", "work_of_separation_J_per_m2": "The energy to part the interface into two relaxed slabs, with the film still strained.", "shortest_distance_across_A": "The shortest distance between an atom of the substrate and one of the film.", "interface_dipole_eV": "How far joining raises the film's levels against the substrate's, from where a common vacuum level puts them."}, "search": ["the learned potential PET-MAD, with D3's dispersion, relaxed 32 placings, and has a work of separation of 0.52 J/m² for this one", "MgV₂O₆ ends, before relaxing and in one cell of its face, in O, O at 0.4 Å, MgVO at 1.0 Å, VO at 1.4 Å", "GeS ends, before relaxing and in one cell of its face, in GeS, GeS at 2.5 Å"], "other_endings": [], "bonding": "shortest distance across 2.76 Å (Ge–O, the film's atom first); contacts within 1.17 times their covalent radii and 0.7 Å of both atoms' shortest: none", "structure": {"cell_A": [[3.469, 0.0, 0.0], [0.0, 8.96, 0.0], [0.0, 0.0, 57.6]], "symbols": "O O O V Mg V O O O O O O V Mg V O O O O O O V Mg V O O O O O O V Mg V O O O O O O V Mg V O O O O O O V Mg V O O O Ge S S Ge Ge S S Ge Ge S S Ge Ge S S Ge Ge S S Ge Ge S S Ge Ge S S Ge Ge S S Ge Ge S S Ge Ge S S Ge", "substrate_atoms": 54, "positions_from_the_learned_potential_A": [[0.0, 6.07, 6.73], [1.74, 4.07, 6.86], [0.0, 8.69, 7.39], [3.47, 4.0, 7.44], [1.73, 1.04, 7.8], [0.0, 7.11, 7.99], [0.0, 2.28, 7.64], [1.74, 6.94, 8.59], [3.47, 4.63, 8.96], [1.74, 0.6, 9.75], [3.47, 7.43, 10.11], [1.73, 3.07, 10.69], [1.73, 7.24, 10.68], [3.46, 4.36, 10.93], [1.73, 1.48, 11.16], [1.73, 5.65, 11.18], [3.47, 1.28, 11.73], [1.73, 8.16, 12.09], [3.47, 3.92, 12.89], [1.73, 1.83, 13.25], [-0.0, 6.44, 13.78], [0.0, 1.66, 13.82], [1.73, 7.73, 14.06], [-0.0, 4.85, 14.29], [0.0, 0.06, 14.33], [1.73, 4.68, 14.86], [0.0, 2.59, 15.22], [1.73, 7.31, 16.03], [0.0, 5.23, 16.39], [1.73, 0.88, 16.92], [1.73, 5.06, 16.96], [0.0, 2.17, 17.19], [1.73, 8.24, 17.42], [1.73, 3.46, 17.47], [3.47, 8.07, 18.0], [1.73, 5.99, 18.35], [3.47, 1.75, 19.16], [1.73, 8.61, 19.54], [3.47, 4.23, 20.09], [3.47, 8.4, 20.08], [1.73, 5.53, 20.28], [3.47, 2.63, 20.57], [0.0, 6.81, 20.58], [1.73, 2.45, 21.17], [3.47, 0.34, 21.5], [1.73, 5.24, 22.27], [3.47, 2.96, 22.68], [1.73, 7.61, 23.53], [1.73, 2.76, 23.24], [3.47, 8.82, 23.42], [1.73, 5.9, 23.77], [1.73, 1.2, 23.86], [3.47, 5.79, 24.37], [1.73, 3.82, 24.52], [1.73, 6.61, 50.87], [3.46, 8.22, 50.54], [1.73, 5.99, 48.52], [3.46, 4.38, 48.21], [1.73, 7.81, 45.45], [3.46, 6.18, 45.16], [1.73, 3.95, 43.07], [3.46, 5.57, 42.78], [1.73, 6.67, 40.14], [3.46, 8.29, 39.84], [1.73, 6.05, 37.77], [3.46, 4.43, 37.47], [1.73, 7.81, 34.83], [3.46, 6.18, 34.54], [1.73, 3.95, 32.45], [3.46, 5.57, 32.17], [1.73, 6.66, 29.31], [3.46, 8.29, 29.02], [1.73, 6.05, 26.99], [3.46, 4.4, 26.66], [1.73, 2.13, 50.87], [3.46, 3.74, 50.54], [1.73, 1.51, 48.52], [3.46, 8.86, 48.21], [1.73, 3.33, 45.45], [3.46, 1.7, 45.16], [1.73, 8.43, 43.07], [3.46, 1.09, 42.78], [1.73, 2.19, 40.14], [3.46, 3.81, 39.84], [1.73, 1.57, 37.77], [3.46, 8.91, 37.47], [1.73, 3.33, 34.83], [3.46, 1.7, 34.54], [1.73, 8.43, 32.45], [3.46, 1.09, 32.17], [1.73, 2.24, 29.5], [3.46, 3.84, 29.21], [1.73, 1.64, 27.13], [3.46, 0.07, 26.73]], "relaxed_positions_A": [[0.0, 6.07, 6.73], [1.74, 4.07, 6.86], [0.0, 8.69, 7.39], [3.47, 4.0, 7.44], [1.73, 1.04, 7.8], [0.0, 7.11, 7.99], [0.0, 2.28, 7.64], [1.74, 6.94, 8.59], [3.47, 4.63, 8.96], [1.74, 0.6, 9.75], [3.47, 7.43, 10.11], [1.73, 3.07, 10.69], [1.73, 7.24, 10.68], [3.46, 4.36, 10.93], [1.73, 1.48, 11.16], [1.73, 5.65, 11.18], [3.47, 1.28, 11.73], [1.73, 8.16, 12.09], [3.47, 3.92, 12.89], [1.73, 1.83, 13.25], [0.0, 6.44, 13.78], [0.0, 1.66, 13.82], [1.73, 7.73, 14.06], [0.0, 4.85, 14.29], [0.0, 0.06, 14.33], [1.73, 4.68, 14.86], [0.0, 2.59, 15.22], [1.73, 7.31, 16.03], [0.0, 5.23, 16.39], [1.73, 0.88, 16.92], [1.73, 5.06, 16.96], [0.0, 2.17, 17.19], [1.73, 8.24, 17.42], [1.73, 3.46, 17.47], [3.47, 8.07, 18.0], [1.73, 5.99, 18.35], [3.47, 1.75, 19.16], [1.73, 8.61, 19.53], [3.47, 4.26, 20.05], [3.47, 8.42, 20.1], [1.73, 5.56, 20.3], [3.47, 2.67, 20.56], [-0.0, 6.83, 20.57], [1.73, 2.47, 21.13], [3.47, 0.33, 21.52], [1.73, 5.23, 22.26], [3.47, 2.97, 22.64], [1.73, 7.6, 23.53], [1.73, 2.78, 23.23], [3.47, 8.82, 23.49], [1.73, 5.89, 23.77], [1.73, 1.2, 23.83], [3.47, 5.78, 24.35], [1.73, 3.81, 24.51], [1.73, 6.58, 50.8], [3.46, 8.2, 50.47], [1.73, 5.97, 48.45], [3.46, 4.35, 48.14], [1.73, 7.78, 45.38], [3.47, 6.16, 45.09], [1.73, 3.92, 43.0], [3.47, 5.54, 42.71], [1.73, 6.64, 40.07], [3.46, 8.27, 39.77], [1.73, 6.03, 37.7], [3.46, 4.4, 37.4], [1.73, 7.78, 34.76], [3.47, 6.16, 34.47], [1.73, 3.92, 32.38], [3.47, 5.54, 32.1], [1.73, 6.69, 29.31], [3.47, 8.31, 28.99], [1.73, 6.05, 26.99], [3.47, 4.4, 26.74], [1.73, 2.1, 50.8], [3.46, 3.72, 50.47], [1.73, 1.49, 48.45], [3.46, 8.83, 48.14], [1.73, 3.3, 45.38], [3.47, 1.68, 45.09], [1.73, 8.4, 43.0], [3.47, 1.06, 42.71], [1.73, 2.16, 40.07], [3.46, 3.79, 39.77], [1.73, 1.55, 37.7], [3.46, 8.88, 37.4], [1.73, 3.3, 34.76], [3.47, 1.68, 34.47], [1.73, 8.4, 32.38], [3.47, 1.06, 32.1], [1.73, 2.26, 29.48], [3.47, 3.87, 29.18], [1.73, 1.65, 27.09], [3.46, 0.1, 26.71]], "largest_force_eV_per_A": 0.009}, "run_times": ["structure search with the learned potential PET-MAD and D3 (94 atoms): 127 s on 16 vCPUs (Intel Xeon).", "r²SCAN+rVV10 potentials and edges of a bulk crystal in our DFT code, 2 runs (8 to 9 atoms): 6 s each on 16 vCPUs (AMD EPYC, Intel Xeon).", "HSE06 band edges of a bulk crystal in our DFT code, 2 runs (8 to 9 atoms): 6 to 11 s each on 16 vCPUs (AMD EPYC, Intel Xeon).", "r²SCAN+rVV10 relaxation of a slab in our DFT code, 3 runs (40 to 94 atoms): 53 to 173 s each on 16 vCPUs (AMD EPYC, Intel Xeon).", "r²SCAN+rVV10 single point of a slab in our DFT code, 3 runs (40 to 94 atoms): 31 to 164 s each on 16 vCPUs (Intel Xeon)."]}